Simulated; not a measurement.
{"series": "Bi clusters on Ru(0001)", "what_changes": "the number of atoms", "about": "These values are gathered from the members' own records, and the series may have further members that aren't given here. A pair of members is compared in the methods that have both. The methods disagree on it if two put it in opposite orders, each by more than any stated margin, and it's otherwise too close to tell if one is within that margin. Signs are counted likewise. A percentage is null where the mean size is within the margin. Agreement between methods doesn't show that they're right.", "quantities": [{"quantity": "binding of the last atom, against a lone adatom, in eV", "methods_and_checks": ["Slab DFT in our DFT code, on the lowest flat and heaped clusters that a search with learned potentials and DFT found. Each semilocal method relaxed those, and any hybrid's or VASP's values are single points. A positive binding is a gain. One that breaks or much stretches a bond of the slab counts as reacted, and is used only where no other was found, or where most clusters react. A cluster is heaped if an atom sits on top of others, or stands over 1.2 Å above one and clearly further from the slab, so an upright one counts. Any other is called flat, and can be tilted, puckered or even three-dimensional. Either may be a saddle. This method missed our own marks against measurements. In r²SCAN+rVV10, dimers' binding on metals had a median error of 47% (0.09 eV; always guessing the measured median gives 34%), too strong in 6 of 14, with the right sign in 10 of 11 changes over 0.1 eV. Lone atoms' binding, nearly all on metals, had a median error of 26% (0.53 eV; always guessing the measured median gives 15%), too strong in 21 of 26, with the right sign in 48 of 62 changes over 0.1 eV. Whether the flat cluster of six is the lower gave the observed wetting in 50 of 59 pairs, and wrongly said 'wets' in 9 and 'does not wet' in 0, while guessing that metals alone are wetted gets 50. No nitride, silica or passivated face was among these. The search can miss a form's lowest cluster, and the slab, its mesh or a sheet's cell can be too small. A search of twice the effort from another seed, on 25 random pairs whose surface mostly stays intact, ended over 0.1 eV lower for 8 of 129 structures and as much higher for 1 (by at most 1.2 eV, or 11% of that one's binding against free atoms). It found 6 forms that the first hadn't, and missed 3. With a denser mesh (and a metal one layer thicker) or a wider sheet, the binding per atom of 12 clusters of four against free atoms moved by at most 0.09 eV (2%). Heaped less flat moved by at most 0.11 eV (10% of its mean size), but for one case whose new search missed the lowest heap, by 2.0 eV."], "members": [{"member": "2 atoms", "r²SCAN+rVV10": 0.09, "RPBE": 0.08, "PBEsol": 0.11}, {"member": "3 atoms", "r²SCAN+rVV10": 0.1, "RPBE": 0.06, "PBEsol": 0.11}, {"member": "4 atoms", "note": "Its own record lists doubts.", "r²SCAN+rVV10": 0.02, "RPBE": -0.03, "PBEsol": 0.02}, {"member": "5 atoms", "note": "Its own record lists doubts.", "r²SCAN+rVV10": -0.09, "RPBE": -0.16, "PBEsol": -0.05}, {"member": "6 atoms", "note": "Its own record lists doubts.", "r²SCAN+rVV10": -0.27, "RPBE": -0.33, "PBEsol": -0.23}], "agreement": {"margin": 0.05, "all methods": {"on_each_member's_sign": {"agree": 3, "disagree": 0, "too_close_to_tell": 2}, "on_each_pair's_order": {"agree": 9, "disagree": 0, "too_close_to_tell": 1}}, "RPBE against r²SCAN+rVV10": {"on_each_member's_sign": {"agree": 4, "disagree": 0, "too_close_to_tell": 1}, "on_each_pair's_order": {"agree": 9, "disagree": 0, "too_close_to_tell": 1}, "mean_difference": -0.046, "mean_absolute_difference_as_percent_of_the_mean_size": 40.4, "mean_absolute_difference_in_changes_between_members_as_percent_of_their_mean_size": 15.2}, "PBEsol against r²SCAN+rVV10": {"on_each_member's_sign": {"agree": 3, "disagree": 0, "too_close_to_tell": 2}, "on_each_pair's_order": {"agree": 9, "disagree": 0, "too_close_to_tell": 1}, "mean_difference": 0.022, "mean_absolute_difference_as_percent_of_the_mean_size": 19.3, "mean_absolute_difference_in_changes_between_members_as_percent_of_their_mean_size": 12.0}}}, {"quantity": "heaped less flat, for the whole cluster (positive if flat is lower), in eV", "methods_and_checks": ["Slab DFT in our DFT code, on the lowest flat and heaped clusters that a search with learned potentials and DFT found. Each semilocal method relaxed those, and any hybrid's or VASP's values are single points. A positive binding is a gain. One that breaks or much stretches a bond of the slab counts as reacted, and is used only where no other was found, or where most clusters react. A cluster is heaped if an atom sits on top of others, or stands over 1.2 Å above one and clearly further from the slab, so an upright one counts. Any other is called flat, and can be tilted, puckered or even three-dimensional. Either may be a saddle. This method missed our own marks against measurements. In r²SCAN+rVV10, dimers' binding on metals had a median error of 47% (0.09 eV; always guessing the measured median gives 34%), too strong in 6 of 14, with the right sign in 10 of 11 changes over 0.1 eV. Lone atoms' binding, nearly all on metals, had a median error of 26% (0.53 eV; always guessing the measured median gives 15%), too strong in 21 of 26, with the right sign in 48 of 62 changes over 0.1 eV. Whether the flat cluster of six is the lower gave the observed wetting in 50 of 59 pairs, and wrongly said 'wets' in 9 and 'does not wet' in 0, while guessing that metals alone are wetted gets 50. No nitride, silica or passivated face was among these. The search can miss a form's lowest cluster, and the slab, its mesh or a sheet's cell can be too small. A search of twice the effort from another seed, on 25 random pairs whose surface mostly stays intact, ended over 0.1 eV lower for 8 of 129 structures and as much higher for 1 (by at most 1.2 eV, or 11% of that one's binding against free atoms). It found 6 forms that the first hadn't, and missed 3. With a denser mesh (and a metal one layer thicker) or a wider sheet, the binding per atom of 12 clusters of four against free atoms moved by at most 0.09 eV (2%). Heaped less flat moved by at most 0.11 eV (10% of its mean size), but for one case whose new search missed the lowest heap, by 2.0 eV."], "members": [{"member": "4 atoms", "note": "Its own record lists doubts.", "r²SCAN+rVV10": 3.68, "RPBE": 3.07, "PBEsol": 3.4}, {"member": "6 atoms", "note": "Its own record lists doubts.", "r²SCAN+rVV10": 5.44, "RPBE": 4.3, "PBEsol": 5.11}], "agreement": {"margin": 0.05, "all methods": {"on_each_member's_sign": {"agree": 2, "disagree": 0}, "on_each_pair's_order": {"agree": 1, "disagree": 0}}, "RPBE against r²SCAN+rVV10": {"on_each_member's_sign": {"agree": 2, "disagree": 0}, "on_each_pair's_order": {"agree": 1, "disagree": 0}, "mean_difference": -0.875, "mean_absolute_difference_as_percent_of_the_mean_size": 19.2, "mean_absolute_difference_in_changes_between_members_as_percent_of_their_mean_size": 30.1}, "PBEsol against r²SCAN+rVV10": {"on_each_member's_sign": {"agree": 2, "disagree": 0}, "on_each_pair's_order": {"agree": 1, "disagree": 0}, "mean_difference": -0.305, "mean_absolute_difference_as_percent_of_the_mean_size": 6.7, "mean_absolute_difference_in_changes_between_members_as_percent_of_their_mean_size": 2.8}}}]}